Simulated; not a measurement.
{"formula": "TaTcSi", "space_group": "P-62m", "property": "Bader charges", "method": {"name": "r²SCAN, with Bader's analysis of the density", "program": "our DFT code", "known_error": "In our tests on over 100 crystals, our DFT code's and VASP's mean charges of an element differed by 0.01 e in the median, and by about 0.3 e at most, in perchlorates, where our DFT code's match a calculation with all the electrons."}, "notes": ["Sites are numbered by element in the order of the structure's list, and are given only where an element's atoms differ by 0.05 e or more.", "A Bader charge is not an oxidation state: in a salt it's usually smaller, and in an alloy it also counts how the atoms share the space.", "Our own script averages the atoms' charges, and gives any maximum of the density on a bond between two like atoms of a non-metal or metalloid to those atoms.", "Electrons between the atoms, as in an electride, count as an atom's unless the density has a maximum there.", "The values leave out spin–orbit coupling."], "caution": "The crystal's structure or ground state is in some doubt; see the notes after the results.", "values": {"mean_charges_e": {"Ta": 1.23, "Tc": -0.6, "Si": -0.63}, "charges_of_unlike_sites_e": {"Si1": -0.07, "Si2": -0.91}, "mean_basin_volumes_Å3": {"Ta": 13.5, "Tc": 16.5, "Si": 13.9}}, "structure": {"cell": {"a": 6.839, "c": 3.248}, "sites": [["Ta", "3f", 0.4002, 0, 0], ["Tc", "3g", 0.7394, 0, 0.5], ["Si", "1a", 0, 0, 0], ["Si", "2d", "1/3", "2/3", 0.5]], "relaxed_in": "r²SCAN", "starting_structure": "a guess, made by putting other elements into another crystal's structure, and relaxing or resizing it with learned potentials"}, "ground_state": {"method": "r²SCAN", "program": "our DFT code", "energy_above_hull_meV_per_atom": 0, "magnetic_order": "none"}, "notes_on_the_results": {"notes": ["The remaining notes are on the crystal's structure and ground state.", "Learned potentials relaxed some other structures of this formula and put them higher, and DFT didn't calculate them, so one may still be lower."]}, "run_times": {"this_property": ["Our DFT code, r²SCAN single point with Bader charges (9 atoms, 960 k-points): 71 s on 4 vCPUs (Intel Xeon)."]}}